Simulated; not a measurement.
{"material": "Imm2 Cu₂SnTe₃(010) on Ia-3 Mg₃P₂(110)", "family": "metals on semiconductors and insulators", "design": {"substrate": "Mg3P2", "film": "Cu2SnTe3", "fit": 1}, "method": "One abrupt interface between two stoichiometric slabs in vacuum, at 0 K, with the film strained to the substrate. Indices are on the axes of each space group's standard setting. Each crystal was relaxed beforehand in r²SCAN+rVV10 in VASP. The learned potential PET-MAD ranked its faces and endings, and with D3 chose the arrangement, and but for magnetic metals and some other magnets set the film's thinning and inner displacements and each slab's far face, which DFT holds as they are. r²SCAN+rVV10 in our DFT code (PAW, 480 eV, dipole correction) relaxed up to 6 Å on each side of the interface, and the same atoms of each slab alone, for up to three pairs of endings. The values are those of the pair with the highest work of separation less the cost of its two cuts, which is the potential's less what the bare slabs gain in DFT. Band edges are those of the unstrained bulk crystals in HSE06, plus any spin–orbit shift from r²SCAN in VASP, lined up by the atoms' potentials in each slab's middle, and followed to the interface along any field there.", "check_against_measurements": {"summary": "The barriers were compared with published measurements on 249 pairs, whatever face was measured and with a pair's two barriers related by its measured gap, and were 0.45 eV off for electrons and 0.53 for holes (root mean square), with the largest misses on wide gaps. Their differences between two substrates under one metal beat predicting none, though for electrons only narrowly without the gaps of over 5 eV, but those between two metals on one substrate didn't: they were 0.44 eV off against 0.38, though 70% of those measured at 0.2 eV or more had the right sign. The works were compared with those of 62 pairs, mostly from liquid drops on ceramics or glass and then raised by 28% (the median by which the solid metals' calculated surface energies exceed their liquids' measured surface tensions), and were 0.76 J/m² too high on average, most of all on nitrides, SiC and diamond, and their differences were worse than predicting none (1.04 against 0.54 J/m²). The dipole is unchecked. Where two metals' barriers were calculated to differ by 0.65 eV or more, the measured difference was typically a third of that, so a ranking of metals is the calculation's, and may not hold in real contacts. The 25 electron barriers that were calculated at 0.6 eV or less, with 1.5 eV or more for holes, were 0.5 eV too low on average. About a fifth of the library was added after this comparison: most of its magnets, ordered alloys and semimetals, every crystal of over 24 atoms, and those with Pr, Nd or a noble gas. Eleven electron barriers with those metals, seven of them Cr's, were then 0.77 eV off, or 0.43 without Cr on BN, which was 2.2 eV too low. Three more were stopped unfinished.", "properties": {"electron barrier": {"bar": "missed, with an error in a change of substrate of 0.63 eV, against a bar of 0.40 and 1.31 for predicting no change", "least_change_taken_as_resolved": "0.65 eV"}, "hole barrier": {"bar": "missed, with an error in a change of substrate of 0.80 eV, against a bar of 0.40 and 1.71 for predicting no change", "least_change_taken_as_resolved": "0.8 eV"}}, "failed": {"a barrier's change between two metals on one substrate": "an error of 0.44 eV, against a bar of 0.40 and 0.38 for predicting no change", "work of separation": "an error in a change of 1.04 J/m², against a bar of 0.45 and 0.54 for predicting no change"}}, "known_limit": "Against measurements of liquid metals on crystals with a gap, this method's works of separation did worse than predicting no change. They are those of ideal, clean faces, and can be many times the measured ones, above all on diamond, SiC and nitrides.", "warnings": ["Only those faces of Mg₃P₂ that have small cells were tried, so it may have one of lower energy.", "Nothing tests how far the two crystals would react in time, or whether this interface could be grown. Other faces, endings or oxygen contents can give very different values."], "caution": "Some of these results are doubtful; see the notes after them.", "substrate": {"formula": "Mg3P2", "space_group": "Ia-3", "lattice_lengths_A": [11.969, 11.969, 11.969], "face": "(110)", "cells_in_the_ending": 1, "outer_planes_before_relaxing": "Mg₄P₃, Mg₂P at 0.4 Å, Mg₃P₃ at 2.2 Å, Mg₃P at 2.5 Å", "on_the_relaxed_bare_face": "each element's outermost atom lies at a depth of 0.0 Å for P and 0.3 Å for Mg", "hse06_gap_eV": 2.23, "r2scan_rvv10_gap_without_spin_orbit_coupling_eV": 1.91, "spin_orbit_coupling_included": false, "bare_ionisation_energy_eV": 5.54, "bare_electron_affinity_eV": 3.31}, "film": {"formula": "Cu2SnTe3", "space_group": "Imm2", "lattice_lengths_A": [4.349, 12.919, 6.039], "face": "(010)", "cells_in_the_ending": 1, "outer_planes_before_relaxing": "CuTe, SnTe at 2.3 Å", "on_the_relaxed_bare_face": "each element's outermost atom lies at a depth of 0.0 Å for Te, 0.8 Å for Cu and 2.4 Å for Sn", "note": "The lattice lengths are the unstrained crystal's, and the bare levels the strained film's.", "bare_work_function_eV": 4.38}, "fit": "4 cells of Cu₂SnTe₃(010) on 1 of Mg₃P₂(110), with [201] along [1-1-1], in 101.3 Å² and 148 atoms; the film is strained by −0.9% and −2.7% in the plane and +1.6% along its normal", "values": {"electron_barrier_eV": 0.92, "hole_barrier_eV": 1.31, "work_of_separation_J_per_m2": 1.14, "shortest_distance_across_A": 2.24, "interface_dipole_eV": 0.16}, "standard_errors": {}, "definitions": {"electron_barrier_eV": "The substrate's conduction edge less the Fermi level.", "hole_barrier_eV": "The Fermi level less the substrate's valence edge.", "work_of_separation_J_per_m2": "The energy to part the interface into two relaxed slabs, with the film still strained.", "shortest_distance_across_A": "The shortest distance between an atom of the substrate and one of the film.", "interface_dipole_eV": "How far joining raises the film's levels against the substrate's, from where a common vacuum level puts them."}, "search": ["the learned potential PET-MAD, with D3's dispersion, relaxed 64 placings of 2 pairs of endings, and has a work of separation of 1.28 J/m² for this one", "Mg₃P₂ ends, before relaxing and in one cell of its face, in Mg₄P₃, Mg₂P at 0.4 Å, Mg₃P₃ at 2.2 Å, Mg₃P at 2.5 Å", "Cu₂SnTe₃ ends, before relaxing and in one cell of its face, in CuTe, SnTe at 2.3 Å"], "other_endings": ["in the same DFT with Mg₃P₂ ending in Mg₃P₃, Mg₃P at 0.5 Å, Mg₄P₃ at 2.3 Å, Mg₂P at 2.5 Å, which ranks 0.08 J/m² behind: electron barrier 0.87 eV, hole barrier 1.36 eV, dipole +0.30 eV and work of separation 1.06 J/m², with a bare ionisation energy of 5.44 eV for Mg₃P₂ and Cu–P nearest across (its joined cell's furthest atom, of Cu, moved 0.39 Å)"], "bonding": "shortest distance across 2.24 Å (Cu–P, the film's atom first); contacts within 1.17 times their covalent radii and 0.7 Å of both atoms' shortest: Cu–P 3.9 per nm² at 2.24–2.31 Å, Te–Mg 5.9 per nm² at 2.77–2.97 Å, Cu–Mg 2.0 per nm² at 2.87–2.94 Å", "structure": {"cell_A": [[10.365, 0.0, 0.0], [-3.455, 9.772, 0.0], [0.0, 0.0, 46.08]], "symbols": "Mg Mg P Mg P P Mg P Mg Mg P Mg Mg Mg P P Mg Mg Mg P Mg Mg P Mg P P Mg P Mg Mg P Mg Mg Mg P P Mg Mg Mg P Mg Mg P Mg P P Mg P Mg Mg P Mg Mg Mg P P Mg Mg Mg P Mg Mg P Mg P P Mg P Mg Mg P Mg Mg Mg P P Mg Mg Mg P Mg Mg P Mg P P Mg P Mg Mg P Mg Mg Mg P P Mg Mg Mg P Te Cu Sn Te Cu Te Te Cu Sn Te Cu Te Te Cu Sn Te Cu Te Te Cu Sn Te Cu Te Te Cu Sn Te Cu Te Te Cu Sn Te Cu Te Te Cu Sn Te Cu Te Te Cu Sn Te Cu Te", "substrate_atoms": 100, "positions_from_the_learned_potential_A": [[0.94, 4.81, 6.87], [4.31, 2.54, 6.85], [4.99, 0.21, 6.71], [7.43, 6.69, 7.13], [1.79, 2.48, 6.94], [5.17, 7.39, 6.87], [2.83, 7.98, 7.15], [-1.51, 4.7, 7.09], [-0.65, 2.34, 7.4], [2.65, 0.11, 7.45], [1.91, 6.11, 8.77], [5.89, 8.78, 8.83], [5.91, 1.01, 8.9], [4.55, 5.99, 8.87], [5.06, 3.52, 9.07], [-1.92, 8.3, 9.0], [7.56, 3.78, 9.13], [2.45, 3.57, 9.21], [-0.6, 6.09, 9.17], [8.47, 1.34, 9.27], [-0.84, 9.65, 10.9], [2.42, 7.32, 10.95], [5.01, 7.45, 10.98], [-0.61, 2.58, 11.14], [-1.72, 4.9, 11.17], [5.18, 0.01, 11.18], [7.49, 7.2, 11.22], [1.89, 2.33, 11.35], [4.51, 2.47, 11.38], [7.74, 0.1, 11.44], [-1.56, 8.44, 13.08], [7.52, 3.68, 13.14], [4.51, 6.28, 13.14], [-0.61, 6.0, 13.19], [1.89, 6.34, 13.28], [8.8, 1.45, 13.28], [2.4, 3.87, 13.36], [0.97, 8.79, 13.41], [0.97, 0.98, 13.41], [5.02, 3.78, 13.48], [4.42, 9.77, 15.12], [-2.63, 7.52, 15.17], [8.47, 5.0, 15.19], [4.28, 2.16, 15.34], [5.18, 7.33, 15.39], [1.73, 2.44, 15.39], [-0.83, 2.73, 15.45], [1.89, 9.66, 15.59], [2.63, 7.14, 15.61], [5.94, 4.89, 15.67], [8.8, 1.11, 17.31], [2.49, 3.9, 17.37], [-0.97, 5.87, 17.37], [1.06, 1.01, 17.42], [-1.89, 8.32, 17.51], [5.02, 3.43, 17.51], [0.61, 8.66, 17.59], [5.85, 8.37, 17.64], [6.3, 1.2, 17.65], [1.56, 6.22, 17.71], [6.08, 4.79, 19.35], [9.31, 2.41, 19.4], [1.56, 2.56, 19.42], [2.85, 7.46, 19.57], [5.18, -0.0, 19.62], [-1.73, 4.89, 19.62], [4.06, 2.31, 19.68], [5.35, 7.21, 19.82], [-2.4, 7.36, 19.84], [0.83, 4.98, 19.9], [5.35, 3.55, 21.55], [0.59, 8.57, 21.6], [1.06, 1.37, 21.57], [6.31, 1.1, 21.66], [8.8, 1.45, 21.71], [1.88, 6.34, 21.74], [5.86, 8.76, 21.8], [7.88, 3.9, 21.86], [4.41, 5.88, 21.86], [-1.9, 8.66, 21.93], [0.96, 4.89, 23.59], [4.31, 2.62, 23.63], [5.0, 0.11, 23.65], [7.73, 7.09, 23.86], [1.75, 2.46, 23.79], [5.16, 7.36, 23.84], [2.59, 7.62, 23.92], [-1.56, 4.79, 24.03], [9.58, 2.2, 24.04], [2.47, 0.0, 24.15], [1.88, 5.96, 25.8], [5.97, 8.73, 25.95], [5.93, 0.89, 25.87], [4.44, 5.67, 25.5], [4.95, 3.31, 26.07], [-1.9, 8.36, 25.96], [7.41, 3.52, 25.67], [2.38, 3.46, 26.05], [-0.65, 6.2, 26.11], [8.39, 1.22, 26.01], [4.96, 3.49, 39.37], [6.04, 8.69, 38.61], [5.67, 4.49, 36.91], [8.48, 4.8, 36.83], [-1.13, 5.86, 34.63], [4.85, 3.32, 34.51], [8.27, 4.51, 32.71], [5.74, 4.6, 32.48], [5.75, 8.22, 30.4], [5.07, 3.6, 30.21], [5.75, 4.61, 27.81], [4.82, 7.06, 28.06], [1.51, 5.94, 39.37], [6.04, 1.36, 38.61], [2.21, 6.93, 36.91], [5.03, 7.25, 36.83], [5.78, 8.3, 34.63], [1.4, 5.76, 34.51], [4.84, 6.96, 32.67], [2.31, 7.07, 32.5], [5.68, 0.83, 30.27], [1.64, 6.02, 30.23], [2.22, 6.92, 27.84], [1.27, 9.31, 28.01], [8.42, 1.05, 39.37], [-0.87, 6.25, 38.61], [9.12, 2.05, 36.91], [1.57, 2.36, 36.83], [2.33, 3.42, 34.63], [8.31, 0.88, 34.51], [1.39, 2.12, 32.66], [9.22, 2.18, 32.52], [-1.15, 5.84, 30.51], [8.48, 1.17, 30.28], [9.06, 2.16, 27.93], [8.38, 4.65, 28.16], [-1.95, 8.38, 39.37], [2.59, 3.81, 38.61], [-1.24, 9.38, 36.91], [1.57, 9.69, 36.83], [5.78, 0.97, 34.63], [-2.06, 8.21, 34.51], [1.41, 9.44, 32.64], [-1.12, 9.55, 32.55], [2.27, 3.27, 30.31], [-1.83, 8.55, 30.31], [-1.3, 9.35, 27.87], [1.26, 1.98, 28.09]], "relaxed_positions_A": [[0.94, 4.81, 6.87], [4.31, 2.54, 6.85], [4.99, 0.21, 6.71], [7.43, 6.69, 7.13], [1.79, 2.48, 6.94], [5.17, 7.39, 6.87], [2.83, 7.98, 7.15], [-1.51, 4.7, 7.09], [-0.65, 2.34, 7.4], [2.65, 0.11, 7.45], [1.91, 6.11, 8.77], [5.89, 8.78, 8.83], [5.91, 1.01, 8.9], [4.55, 5.99, 8.87], [5.06, 3.52, 9.07], [-1.92, 8.3, 9.0], [7.56, 3.78, 9.13], [2.45, 3.57, 9.21], [-0.6, 6.09, 9.17], [8.47, 1.34, 9.27], [-0.84, 9.65, 10.9], [2.42, 7.32, 10.95], [5.01, 7.45, 10.98], [-0.61, 2.58, 11.14], [-1.72, 4.9, 11.17], [5.18, 0.01, 11.18], [7.49, 7.2, 11.22], [1.89, 2.33, 11.35], [4.51, 2.47, 11.38], [7.74, 0.1, 11.44], [-1.56, 8.44, 13.08], [7.52, 3.68, 13.14], [4.51, 6.28, 13.14], [-0.61, 6.0, 13.19], [1.89, 6.34, 13.28], [8.8, 1.45, 13.28], [2.4, 3.87, 13.36], [0.97, 8.79, 13.41], [0.97, 0.98, 13.41], [5.02, 3.78, 13.48], [4.42, 9.77, 15.12], [-2.63, 7.52, 15.17], [8.47, 5.0, 15.19], [4.28, 2.16, 15.34], [5.18, 7.33, 15.39], [1.73, 2.44, 15.39], [-0.83, 2.73, 15.45], [1.89, 9.66, 15.59], [2.63, 7.14, 15.61], [5.94, 4.89, 15.67], [8.8, 1.11, 17.31], [2.49, 3.9, 17.37], [-0.97, 5.87, 17.37], [1.06, 1.01, 17.42], [-1.89, 8.32, 17.51], [5.02, 3.43, 17.51], [0.61, 8.66, 17.59], [5.85, 8.37, 17.64], [6.3, 1.2, 17.65], [1.56, 6.22, 17.71], [6.08, 4.79, 19.35], [9.31, 2.41, 19.4], [1.56, 2.56, 19.42], [2.85, 7.46, 19.57], [5.18, 0.0, 19.62], [-1.73, 4.89, 19.62], [4.06, 2.31, 19.68], [5.35, 7.21, 19.82], [-2.4, 7.36, 19.84], [0.83, 4.98, 19.9], [5.35, 3.55, 21.55], [0.59, 8.57, 21.6], [1.07, 1.37, 21.58], [6.31, 1.1, 21.66], [8.81, 1.45, 21.72], [1.88, 6.35, 21.75], [5.86, 8.76, 21.81], [7.89, 3.91, 21.87], [4.41, 5.88, 21.87], [-1.9, 8.65, 21.94], [0.96, 4.89, 23.59], [4.31, 2.63, 23.63], [5.0, 0.12, 23.66], [7.73, 7.08, 23.85], [1.76, 2.46, 23.81], [5.16, 7.36, 23.86], [2.6, 7.64, 23.93], [-1.56, 4.79, 24.05], [9.59, 2.19, 24.06], [2.47, 0.01, 24.18], [1.88, 5.96, 25.8], [5.97, 8.74, 25.96], [5.91, 0.88, 25.9], [4.43, 5.67, 25.51], [4.95, 3.31, 26.08], [-1.91, 8.34, 25.98], [7.41, 3.51, 25.67], [2.38, 3.46, 26.08], [-0.64, 6.2, 26.12], [8.38, 1.21, 26.02], [4.97, 3.49, 39.38], [6.05, 8.69, 38.62], [5.67, 4.49, 36.92], [8.49, 4.8, 36.84], [-1.12, 5.86, 34.64], [4.86, 3.32, 34.52], [8.27, 4.5, 32.75], [5.75, 4.6, 32.48], [5.75, 8.22, 30.45], [5.07, 3.58, 30.23], [5.74, 4.61, 27.83], [4.84, 7.05, 28.11], [1.51, 5.94, 39.38], [6.05, 1.36, 38.62], [2.22, 6.93, 36.92], [5.03, 7.25, 36.84], [5.79, 8.3, 34.64], [1.4, 5.76, 34.52], [4.83, 6.95, 32.71], [2.31, 7.06, 32.49], [5.68, 0.82, 30.31], [1.63, 6.03, 30.24], [2.24, 6.92, 27.83], [1.27, 9.3, 28.05], [8.42, 1.05, 39.38], [-0.86, 6.25, 38.62], [9.13, 2.05, 36.92], [1.58, 2.36, 36.84], [2.34, 3.42, 34.64], [8.31, 0.88, 34.52], [1.39, 2.11, 32.69], [9.23, 2.17, 32.52], [-1.16, 5.83, 30.54], [8.48, 1.17, 30.29], [9.04, 2.19, 27.94], [8.36, 4.67, 28.19], [-1.94, 8.38, 39.38], [2.59, 3.81, 38.62], [-1.24, 9.38, 36.92], [1.58, 9.69, 36.84], [5.79, 0.97, 34.64], [-2.05, 8.21, 34.52], [1.4, 9.43, 32.68], [-1.12, 9.54, 32.55], [2.26, 3.26, 30.34], [-1.83, 8.55, 30.32], [-1.3, 9.35, 27.88], [1.24, 1.98, 28.12]], "largest_force_eV_per_A": 0.026}, "notes_on_the_results": {"warnings": ["Cu₂SnTe₃ has few states at its Fermi level, which its faces, strain or doping can therefore move, and it's calculated without spin–orbit coupling."]}, "run_times": ["structure search with the learned potential PET-MAD and D3 (148 atoms): 417 s on 16 vCPUs (AMD EPYC).", "r²SCAN+rVV10 potentials and edges of a bulk crystal in our DFT code (40 atoms): 16 s on 16 vCPUs (Intel Xeon).", "HSE06 band edges of a bulk crystal in our DFT code (40 atoms): 53 s on 16 vCPUs (Intel Xeon).", "r²SCAN+rVV10 relaxation of a slab in our DFT code, 5 runs (48 to 148 atoms): 48 to 495 s each on 16 vCPUs (AMD EPYC, Intel Xeon).", "r²SCAN+rVV10 single point of a slab in our DFT code, 2 runs (148 atoms): 276 to 279 s each on 60 vCPUs (AMD EPYC).", "r²SCAN+rVV10 single point of a slab in our DFT code, 3 runs (48 to 100 atoms): 133 to 271 s each on 16 vCPUs (AMD EPYC, Intel Xeon)."]}